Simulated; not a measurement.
{"material": "P-3m1 HfS₂(0001) on Cmc2₁ Si₂N₂O(110)", "family": "junctions of semiconductors and insulators", "design": {"substrate": "Si2N2O", "film": "HfS2", "fit": 1}, "method": "One abrupt interface between two stoichiometric slabs in vacuum, at 0 K, with the film strained to the substrate. Indices are on the axes of each space group's standard setting. Each crystal was relaxed beforehand in r²SCAN+rVV10 in VASP. The learned potential PET-MAD ranked its faces and endings, and with D3 chose the arrangement, and but for magnetic metals and some other magnets set the film's thinning and inner displacements and each slab's far face, which DFT holds as they are. r²SCAN+rVV10 in our DFT code (PAW, 480 eV, dipole correction) relaxed up to 6 Å on each side of the interface, and the same atoms of each slab alone, for up to three pairs of endings. The values are those of the pair with the highest work of separation less the cost of its two cuts, which is the potential's less what the bare slabs gain in DFT. Band edges are those of the unstrained bulk crystals in HSE06, plus any spin–orbit shift from r²SCAN in VASP, lined up by the atoms' potentials in each slab's middle, and followed to the interface along any field there.", "check_against_measurements": {"summary": "The valence offsets were compared with published measurements on 103 pairs, whatever face was measured, and the conduction offsets on 40, many of them derived from measured gaps. They were 0.91 and 0.93 eV off (root mean square). Half of the valence offsets were within 0.38 eV, but 19 missed by over 1 eV, and the worst by 3.9 eV. Sorted afterwards, those with a face that is said to be made neutral by a partly filled plane, or with a warning of a field, did no better than predicting no change, and those with a gap of over 6 eV were about 1.2 eV off. The work and the dipole are unchecked. About a fifth of the library was added after this comparison: most of its magnets, ordered alloys and semimetals, every crystal of over 24 atoms, and those with Pr, Nd or a noble gas.", "properties": {"valence offset": {"bar": "missed, with a mean error in a change of 0.92 eV, against a bar of 0.35 and 1.76 for predicting no change", "least_change_taken_as_resolved": "0.95 eV"}, "conduction offset": {"bar": "missed, with a mean error in a change of 0.70 eV, against a bar of 0.35 and 1.42 for predicting no change", "least_change_taken_as_resolved": "0.95 eV"}}}, "warnings": ["Nothing tests how far the two crystals would react in time, or whether this interface could be grown. Other faces, endings or oxygen contents can give very different values."], "substrate": {"formula": "Si2N2O", "space_group": "Cmc2_1", "lattice_lengths_A": [8.874, 5.489, 4.849], "face": "(110)", "cells_in_the_ending": 1, "outer_planes_before_relaxing": "SiN, O at 0.6 Å, N at 1.2 Å, Si₂ at 1.6 Å", "on_the_relaxed_bare_face": "each element's outermost atom lies at a depth of 0.0 Å for N, 0.4 Å for Si and 0.5 Å for O", "hse06_gap_eV": 6.65, "r2scan_rvv10_gap_without_spin_orbit_coupling_eV": 5.54, "spin_orbit_coupling_included": false, "bare_ionisation_energy_eV": 7.83, "bare_electron_affinity_eV": 1.18}, "film": {"formula": "HfS2", "space_group": "P-3m1", "lattice_lengths_A": [3.63, 3.63, 5.885], "face": "(0001)", "cells_in_the_ending": 1, "outer_planes_before_relaxing": "S, Hf at 1.4 Å, S at 2.9 Å", "on_the_relaxed_bare_face": "each element's outermost atom lies at a depth of 0.0 Å for S and 1.5 Å for Hf", "note": "The lattice lengths are the unstrained crystal's, and the bare levels the strained film's.", "hse06_gap_eV": 1.85, "r2scan_rvv10_gap_without_spin_orbit_coupling_eV": 1.33, "spin_orbit_coupling_included": true, "bare_ionisation_energy_eV": 6.79, "bare_electron_affinity_eV": 4.94}, "fit": "9 cells of HfS₂(0001) on 4 of Si₂N₂O(110), with [2-1-10] along [1-10], in 101.2 Å² and 268 atoms; the film is strained by +2.8% and −4.2% in the plane and +0.9% along its normal", "values": {"valence_offset_eV": 0.09, "conduction_offset_eV": -4.71, "work_of_separation_J_per_m2": 0.3, "shortest_distance_across_A": 2.5, "interface_dipole_eV": -0.95, "alignment": "between types I and II, as the two valence edges are nearly level"}, "standard_errors": {}, "definitions": {"valence_offset_eV": "The film's valence edge less the substrate's.", "conduction_offset_eV": "The film's conduction edge less the substrate's.", "work_of_separation_J_per_m2": "The energy to part the interface into two relaxed slabs, with the film still strained.", "shortest_distance_across_A": "The shortest distance between an atom of the substrate and one of the film.", "interface_dipole_eV": "How far joining raises the film's levels against the substrate's, from where a common vacuum level puts them."}, "search": ["the learned potential PET-MAD, with D3's dispersion, relaxed 32 placings, and has a work of separation of 0.41 J/m² for this one", "Si₂N₂O ends, before relaxing and in one cell of its face, in SiN, O at 0.6 Å, N at 1.2 Å, Si₂ at 1.6 Å", "HfS₂ ends, before relaxing and in one cell of its face, in S, Hf at 1.4 Å, S at 2.9 Å"], "other_endings": [], "bonding": "shortest distance across 2.50 Å (S–Si, the film's atom first); contacts within 1.17 times their covalent radii and 0.7 Å of both atoms' shortest: S–Si 1.0 per nm² at 2.50 Å", "structure": {"cell_A": [[0.0, 10.435, 0.0], [-9.698, -5.217, 0.0], [0.0, 0.0, 53.76]], "symbols": "N Si O N Si Si N O Si N N Si O N Si Si N O Si N N Si O N Si Si N O Si N N Si O N Si Si N O Si N N Si O N Si Si N O Si N N Si O N Si Si N O Si N N Si O N Si Si N O Si N N Si O N Si Si N O Si N N Si O N Si Si N O Si N N Si O N Si Si N O Si N N Si O N Si Si N O Si N N Si O N Si Si N O Si N N Si O N Si Si N O Si N N Si O N Si Si N O Si N N Si O N Si Si N O Si N N Si O N Si Si N O Si N S Hf S S Hf S S Hf S S Hf S S Hf S S Hf S S Hf S S Hf S S Hf S S Hf S S Hf S S Hf S S Hf S S Hf S S Hf S S Hf S S Hf S S Hf S S Hf S S Hf S S Hf S S Hf S S Hf S S Hf S S Hf S S Hf S S Hf S S Hf S S Hf S S Hf S S Hf S S Hf S S Hf S S Hf S S Hf S S Hf S", "substrate_atoms": 160, "positions_from_the_learned_potential_A": [[-4.12, 2.26, 6.85], [-2.62, 2.62, 7.27], [-2.03, 4.1, 7.38], [-1.67, 1.46, 8.01], [-9.67, -3.53, 8.25], [-2.42, 5.22, 8.53], [-4.1, 0.19, 8.82], [-4.63, 2.77, 9.49], [-0.0, 4.31, 9.94], [-1.68, 4.71, 10.0], [-4.1, 4.51, 11.48], [-2.43, 4.88, 11.54], [-2.17, 1.17, 12.07], [-1.68, 3.77, 12.63], [-0.0, 4.01, 12.95], [-2.43, 2.33, 13.19], [-4.1, 2.56, 13.5], [-4.59, 5.16, 14.06], [-0.0, 1.45, 14.6], [-1.68, 1.84, 14.66], [-4.1, 1.61, 16.14], [-2.43, 1.99, 16.21], [-2.17, 3.5, 16.74], [-1.68, 0.89, 17.3], [-0.0, 1.12, 17.62], [-2.43, 4.66, 17.85], [-4.1, 4.89, 18.17], [-4.59, 2.27, 18.73], [-0.0, 3.79, 19.27], [-1.68, 4.19, 19.33], [-4.12, 3.99, 20.81], [-2.44, 4.41, 20.87], [-2.26, 0.7, 21.25], [-1.68, 3.32, 21.96], [-9.69, -1.69, 22.27], [-2.39, 1.81, 22.47], [-4.07, 2.07, 22.8], [-4.5, 4.62, 23.49], [-0.14, 0.87, 23.43], [-1.65, 1.22, 23.83], [-4.12, 7.48, 6.85], [-2.62, 7.84, 7.27], [-2.03, 9.32, 7.38], [-1.67, 6.68, 8.01], [-9.67, 1.68, 8.25], [-2.42, 0.01, 8.53], [-4.1, 5.41, 8.82], [-4.63, -2.45, 9.49], [-0.0, 9.53, 9.94], [-1.68, -0.51, 10.0], [-4.1, -0.71, 11.48], [-2.43, -0.34, 11.54], [-2.17, 6.39, 12.07], [-1.68, 8.99, 12.63], [-0.0, 9.22, 12.95], [-2.43, 7.55, 13.19], [-4.1, 7.78, 13.5], [-4.59, -0.06, 14.06], [-0.0, 6.67, 14.6], [-1.68, 7.06, 14.66], [-4.1, 6.82, 16.14], [-2.43, 7.21, 16.21], [-2.17, 8.72, 16.74], [-1.68, 6.1, 17.3], [-0.0, 6.34, 17.62], [-2.43, -0.56, 17.85], [-4.1, -0.33, 18.17], [-4.59, 7.49, 18.73], [-0.0, 9.0, 19.27], [-1.67, 9.37, 19.32], [-4.08, -1.33, 20.8], [-2.42, -0.88, 20.88], [-2.28, 5.95, 21.35], [-1.68, 8.48, 22.02], [-9.69, 3.41, 22.28], [-2.39, 6.98, 22.65], [-4.09, 7.23, 22.99], [-4.37, -0.59, 23.33], [-0.03, 6.1, 23.88], [-1.61, 6.41, 23.98], [-8.97, -2.96, 6.85], [-7.47, -2.6, 7.27], [-6.88, -1.11, 7.38], [-6.52, 6.68, 8.01], [-4.82, 6.9, 8.25], [-7.27, 0.01, 8.53], [-8.95, 5.41, 8.82], [-9.48, -2.45, 9.49], [-4.85, -0.9, 9.94], [-6.53, -0.51, 10.0], [-8.95, -0.71, 11.48], [-7.28, -0.34, 11.54], [-7.02, 6.39, 12.07], [-6.52, -1.44, 12.63], [-4.85, -1.21, 12.95], [-7.27, -2.89, 13.19], [-8.95, -2.66, 13.5], [-9.44, -0.06, 14.06], [-4.85, 6.67, 14.6], [-6.52, -3.38, 14.66], [-8.95, -3.61, 16.14], [-7.27, -3.23, 16.21], [-7.02, -1.71, 16.74], [-6.52, 6.1, 17.3], [-4.85, 6.34, 17.62], [-7.27, -0.56, 17.85], [-8.95, -0.33, 18.17], [-9.44, -2.95, 18.73], [-4.85, -1.44, 19.27], [-6.52, -1.05, 19.32], [-8.94, -1.21, 20.8], [-7.26, -0.82, 20.86], [-7.1, 5.95, 21.17], [-6.5, -1.92, 21.96], [-4.82, -1.81, 22.29], [-7.25, -3.43, 22.43], [-8.94, -3.18, 22.68], [-9.29, -0.63, 23.44], [-5.06, 6.1, 23.86], [-6.65, 6.39, 23.83], [-8.97, 2.26, 6.85], [-7.47, 2.62, 7.27], [-6.88, 4.1, 7.38], [-6.52, 1.46, 8.01], [-4.82, 1.68, 8.25], [-7.27, 5.22, 8.53], [-8.95, 0.19, 8.82], [-9.48, 2.77, 9.49], [-4.85, 4.31, 9.94], [-6.53, 4.71, 10.0], [-8.95, 4.51, 11.48], [-7.28, 4.88, 11.54], [-7.02, 1.17, 12.07], [-6.52, 3.77, 12.63], [-4.85, 4.01, 12.95], [-7.27, 2.33, 13.19], [-8.95, 2.56, 13.5], [-9.44, 5.16, 14.06], [-4.85, 1.45, 14.6], [-6.52, 1.84, 14.66], [-8.95, 1.61, 16.14], [-7.27, 1.99, 16.21], [-7.02, 3.5, 16.74], [-6.52, 0.89, 17.3], [-4.85, 1.12, 17.62], [-7.27, 4.66, 17.85], [-8.95, 4.89, 18.17], [-9.44, 2.27, 18.73], [-4.85, 3.78, 19.28], [-6.53, 4.14, 19.31], [-8.95, 3.92, 20.8], [-7.28, 4.37, 20.85], [-7.05, 0.74, 21.25], [-6.53, 3.31, 21.99], [-4.85, 3.54, 22.31], [-7.25, 1.8, 22.52], [-8.91, 2.01, 22.87], [-9.27, 4.6, 23.35], [-5.0, 0.86, 23.48], [-6.52, 1.16, 23.87], [-4.53, 7.9, 46.91], [-6.65, -2.55, 45.46], [-5.54, -0.8, 44.01], [-4.43, 7.89, 41.0], [-6.55, -2.55, 39.56], [-5.45, -0.81, 38.11], [-4.43, 7.89, 35.07], [-6.55, -2.55, 33.62], [-5.45, -0.81, 32.17], [-4.4, 7.86, 29.2], [-6.45, -2.52, 27.64], [-5.24, -0.83, 26.27], [-4.53, 0.94, 46.91], [-6.65, 0.93, 45.46], [-5.54, 2.68, 44.01], [-4.43, 0.93, 41.0], [-6.55, 0.93, 39.56], [-5.45, 2.67, 38.11], [-4.43, 0.93, 35.07], [-6.55, 0.93, 33.62], [-5.45, 2.67, 32.17], [-4.43, 0.94, 29.21], [-6.35, 0.94, 27.6], [-5.22, 2.71, 26.27], [-4.53, 4.42, 46.91], [-6.65, 4.41, 45.46], [-5.54, 6.15, 44.01], [-4.43, 4.41, 41.0], [-6.55, 4.41, 39.56], [-5.45, 6.15, 38.11], [-4.43, 4.41, 35.07], [-6.55, 4.41, 33.62], [-5.45, 6.15, 32.17], [-4.36, 4.43, 29.22], [-6.42, 4.38, 27.68], [-5.1, 6.14, 26.22], [-1.3, 9.63, 46.91], [-3.42, -0.81, 45.46], [-2.31, 0.94, 44.01], [-1.2, 9.63, 41.0], [-3.32, -0.81, 39.56], [-2.21, 0.93, 38.11], [-1.2, 9.63, 35.07], [-3.32, -0.81, 33.62], [-2.21, 0.93, 32.17], [-1.02, 9.61, 29.26], [-3.17, -0.82, 27.89], [-2.12, 0.92, 26.47], [-1.3, 2.68, 46.91], [-3.42, 2.67, 45.46], [-2.31, 4.41, 44.01], [-1.2, 2.67, 41.0], [-3.32, 2.67, 39.56], [-2.21, 4.41, 38.11], [-1.2, 2.67, 35.07], [-3.32, 2.67, 33.62], [-2.21, 4.41, 32.17], [-1.03, 2.7, 29.24], [-3.17, 2.67, 27.86], [-2.15, 4.4, 26.34], [-1.3, 6.16, 46.91], [-3.42, 6.15, 45.46], [-2.31, 7.89, 44.01], [-1.2, 6.15, 41.0], [-3.32, 6.15, 39.56], [-2.21, 7.89, 38.11], [-1.2, 6.15, 35.07], [-3.32, 6.15, 33.62], [-2.21, 7.89, 32.17], [-0.96, 6.14, 29.2], [-3.1, 6.15, 27.89], [-2.14, 7.91, 26.39], [-7.76, 6.16, 46.91], [-0.19, 0.93, 45.46], [-8.77, -2.54, 44.01], [-7.66, 6.15, 41.0], [-0.09, 0.93, 39.56], [-8.68, -2.55, 38.11], [-7.66, 6.15, 35.07], [-0.09, 0.93, 33.62], [-8.68, -2.55, 32.17], [-7.46, 6.16, 29.13], [-9.66, -4.29, 27.8], [-8.59, -2.59, 26.24], [-7.76, -0.8, 46.91], [-0.19, 4.41, 45.46], [-8.77, 0.94, 44.01], [-7.66, -0.81, 41.0], [-0.09, 4.41, 39.56], [-8.68, 0.93, 38.11], [-7.66, -0.81, 35.07], [-0.09, 4.41, 33.62], [-8.68, 0.93, 32.17], [-7.54, -0.77, 29.02], [-0.01, 4.37, 27.66], [-8.76, 0.95, 26.04], [-7.76, 2.68, 46.91], [-0.19, 7.89, 45.46], [-8.77, 4.41, 44.01], [-7.66, 2.67, 41.0], [-0.09, 7.89, 39.56], [-8.68, 4.41, 38.11], [-7.66, 2.67, 35.07], [-0.09, 7.89, 33.62], [-8.68, 4.41, 32.17], [-7.53, 2.63, 29.05], [-0.02, 7.93, 27.7], [-8.56, 4.44, 26.29]], "relaxed_positions_A": [[-4.12, 2.26, 6.85], [-2.62, 2.62, 7.27], [-2.03, 4.1, 7.38], [-1.67, 1.46, 8.01], [-9.67, -3.53, 8.25], [-2.42, 5.22, 8.53], [-4.1, 0.19, 8.82], [-4.63, 2.77, 9.49], [-0.0, 4.31, 9.94], [-1.68, 4.71, 10.0], [-4.1, 4.51, 11.48], [-2.43, 4.88, 11.54], [-2.17, 1.17, 12.07], [-1.68, 3.77, 12.63], [-0.0, 4.01, 12.95], [-2.43, 2.33, 13.19], [-4.1, 2.56, 13.5], [-4.59, 5.16, 14.06], [-0.0, 1.45, 14.6], [-1.68, 1.84, 14.66], [-4.1, 1.61, 16.14], [-2.43, 1.99, 16.21], [-2.17, 3.5, 16.74], [-1.68, 0.89, 17.3], [-0.0, 1.12, 17.62], [-2.43, 4.66, 17.85], [-4.1, 4.89, 18.17], [-4.59, 2.27, 18.73], [-0.01, 3.79, 19.27], [-1.68, 4.19, 19.34], [-4.12, 3.99, 20.82], [-2.44, 4.41, 20.87], [-2.26, 0.7, 21.28], [-1.68, 3.31, 21.98], [-9.7, -1.7, 22.27], [-2.4, 1.81, 22.5], [-4.08, 2.06, 22.81], [-4.5, 4.61, 23.49], [-0.15, 0.86, 23.46], [-1.66, 1.21, 23.87], [-4.12, 7.48, 6.85], [-2.62, 7.84, 7.27], [-2.03, 9.32, 7.38], [-1.67, 6.68, 8.01], [-9.67, 1.68, 8.25], [-2.42, 0.01, 8.53], [-4.1, 5.41, 8.82], [-4.63, -2.45, 9.49], [-0.0, 9.53, 9.94], [-1.68, -0.51, 10.0], [-4.1, -0.71, 11.48], [-2.43, -0.34, 11.54], [-2.17, 6.39, 12.07], [-1.68, 8.99, 12.63], [-0.0, 9.22, 12.95], [-2.43, 7.55, 13.19], [-4.1, 7.78, 13.5], [-4.59, -0.06, 14.06], [-0.0, 6.67, 14.6], [-1.68, 7.06, 14.66], [-4.1, 6.82, 16.14], [-2.43, 7.21, 16.21], [-2.17, 8.72, 16.74], [-1.68, 6.1, 17.3], [-0.0, 6.34, 17.62], [-2.43, -0.56, 17.85], [-4.1, -0.33, 18.17], [-4.59, 7.49, 18.73], [-0.01, 9.0, 19.26], [-1.68, 9.38, 19.33], [-4.09, -1.32, 20.81], [-2.43, -0.88, 20.88], [-2.27, 5.94, 21.36], [-1.68, 8.49, 22.03], [-9.69, 3.42, 22.28], [-2.4, 6.98, 22.63], [-4.1, 7.24, 22.97], [-4.4, -0.6, 23.35], [-0.06, 6.08, 23.8], [-1.64, 6.4, 23.99], [-8.97, -2.96, 6.85], [-7.47, -2.6, 7.27], [-6.88, -1.11, 7.38], [-6.52, 6.68, 8.01], [-4.82, 6.9, 8.25], [-7.27, 0.01, 8.53], [-8.95, 5.41, 8.82], [-9.48, -2.45, 9.49], [-4.85, -0.9, 9.94], [-6.53, -0.51, 10.0], [-8.95, -0.71, 11.48], [-7.28, -0.34, 11.54], [-7.02, 6.39, 12.07], [-6.52, -1.44, 12.63], [-4.85, -1.21, 12.95], [-7.27, -2.89, 13.19], [-8.95, -2.66, 13.5], [-9.44, -0.06, 14.06], [-4.85, 6.67, 14.6], [-6.52, -3.38, 14.66], [-8.95, -3.61, 16.14], [-7.27, -3.23, 16.21], [-7.02, -1.71, 16.74], [-6.52, 6.1, 17.3], [-4.85, 6.34, 17.62], [-7.27, -0.56, 17.85], [-8.95, -0.33, 18.17], [-9.44, -2.95, 18.73], [-4.85, -1.44, 19.26], [-6.52, -1.05, 19.33], [-8.95, -1.21, 20.8], [-7.27, -0.82, 20.86], [-7.09, 5.94, 21.21], [-6.51, -1.92, 21.98], [-4.83, -1.8, 22.29], [-7.26, -3.44, 22.46], [-8.95, -3.19, 22.7], [-9.29, -0.64, 23.46], [-5.07, 6.09, 23.8], [-6.65, 6.39, 23.86], [-8.97, 2.26, 6.85], [-7.47, 2.62, 7.27], [-6.88, 4.1, 7.38], [-6.52, 1.46, 8.01], [-4.82, 1.68, 8.25], [-7.27, 5.22, 8.53], [-8.95, 0.19, 8.82], [-9.48, 2.77, 9.49], [-4.85, 4.31, 9.94], [-6.53, 4.71, 10.0], [-8.95, 4.51, 11.48], [-7.28, 4.88, 11.54], [-7.02, 1.17, 12.07], [-6.52, 3.77, 12.63], [-4.85, 4.01, 12.95], [-7.27, 2.33, 13.19], [-8.95, 2.56, 13.5], [-9.44, 5.16, 14.06], [-4.85, 1.45, 14.6], [-6.52, 1.84, 14.66], [-8.95, 1.61, 16.14], [-7.27, 1.99, 16.21], [-7.02, 3.5, 16.74], [-6.52, 0.89, 17.3], [-4.85, 1.12, 17.62], [-7.27, 4.66, 17.85], [-8.95, 4.89, 18.17], [-9.44, 2.27, 18.73], [-4.86, 3.78, 19.27], [-6.53, 4.14, 19.32], [-8.95, 3.92, 20.81], [-7.28, 4.37, 20.85], [-7.05, 0.73, 21.29], [-6.53, 3.31, 22.01], [-4.85, 3.53, 22.31], [-7.25, 1.8, 22.54], [-8.92, 2.01, 22.87], [-9.29, 4.59, 23.38], [-5.01, 0.86, 23.48], [-6.53, 1.17, 23.91], [-4.5, 7.88, 46.95], [-6.63, -2.56, 45.51], [-5.51, -0.82, 44.06], [-4.4, 7.87, 41.05], [-6.53, -2.56, 39.6], [-5.42, -0.82, 38.16], [-4.4, 7.87, 35.11], [-6.53, -2.56, 33.67], [-5.42, -0.82, 32.22], [-4.37, 7.86, 29.25], [-6.44, -2.55, 27.7], [-5.24, -0.86, 26.29], [-4.5, 0.92, 46.95], [-6.63, 0.92, 45.51], [-5.51, 2.66, 44.06], [-4.4, 0.92, 41.05], [-6.53, 0.92, 39.6], [-5.42, 2.66, 38.16], [-4.4, 0.92, 35.11], [-6.53, 0.92, 33.67], [-5.42, 2.66, 32.22], [-4.42, 0.92, 29.22], [-6.39, 0.92, 27.58], [-5.23, 2.71, 26.31], [-4.5, 4.4, 46.95], [-6.63, 4.4, 45.51], [-5.51, 6.14, 44.06], [-4.4, 4.4, 41.05], [-6.53, 4.4, 39.6], [-5.42, 6.13, 38.16], [-4.4, 4.4, 35.11], [-6.53, 4.4, 33.67], [-5.42, 6.13, 32.22], [-4.33, 4.41, 29.28], [-6.41, 4.38, 27.75], [-5.14, 6.12, 26.3], [-1.27, 9.62, 46.95], [-3.39, -0.82, 45.51], [-2.28, 0.92, 44.06], [-1.17, 9.61, 41.05], [-3.29, -0.82, 39.6], [-2.19, 0.92, 38.16], [-1.17, 9.61, 35.11], [-3.29, -0.82, 33.67], [-2.19, 0.92, 32.22], [-1.03, 9.6, 29.29], [-3.17, -0.82, 27.88], [-2.09, 0.91, 26.48], [-1.27, 2.66, 46.95], [-3.39, 2.66, 45.51], [-2.28, 4.4, 44.06], [-1.17, 2.66, 41.05], [-3.29, 2.66, 39.6], [-2.19, 4.4, 38.16], [-1.17, 2.66, 35.11], [-3.29, 2.66, 33.67], [-2.19, 4.4, 32.22], [-1.02, 2.69, 29.28], [-3.17, 2.65, 27.87], [-2.13, 4.39, 26.37], [-1.27, 6.14, 46.95], [-3.39, 6.14, 45.51], [-2.28, 7.88, 44.06], [-1.17, 6.14, 41.05], [-3.29, 6.14, 39.6], [-2.19, 7.87, 38.16], [-1.17, 6.14, 35.11], [-3.29, 6.14, 33.67], [-2.19, 7.87, 32.22], [-0.97, 6.12, 29.25], [-3.12, 6.14, 27.91], [-2.12, 7.88, 26.41], [-7.73, 6.14, 46.95], [-0.16, 0.92, 45.51], [-8.75, -2.56, 44.06], [-7.64, 6.14, 41.05], [-0.06, 0.92, 39.6], [-8.65, -2.56, 38.16], [-7.64, 6.14, 35.11], [-0.06, 0.92, 33.67], [-8.65, -2.56, 32.22], [-7.46, 6.15, 29.2], [-9.66, -4.3, 27.83], [-8.57, -2.6, 26.29], [-7.73, -0.81, 46.95], [-0.16, 4.4, 45.51], [-8.75, 0.92, 44.06], [-7.64, -0.82, 41.05], [-0.06, 4.4, 39.6], [-8.65, 0.92, 38.16], [-7.64, -0.82, 35.11], [-0.06, 4.4, 33.67], [-8.65, 0.92, 32.22], [-7.53, -0.78, 29.07], [-0.01, 4.37, 27.7], [-8.72, 0.93, 26.13], [-7.73, 2.66, 46.95], [-0.16, 7.87, 45.51], [-8.75, 4.4, 44.06], [-7.64, 2.66, 41.05], [-0.06, 7.87, 39.6], [-8.65, 4.4, 38.16], [-7.64, 2.66, 35.11], [-0.06, 7.87, 33.67], [-8.65, 4.4, 32.22], [-7.52, 2.6, 29.1], [-0.0, 7.9, 27.74], [-8.55, 4.42, 26.34]], "largest_force_eV_per_A": 0.073}, "run_times": ["structure search with the learned potential PET-MAD and D3 (268 atoms): 652 s on 16 vCPUs (AMD EPYC).", "r²SCAN+rVV10 potentials and edges of a bulk crystal in our DFT code, 2 runs (3 to 10 atoms): 5 to 12 s each on 16 vCPUs (AMD EPYC).", "HSE06 band edges of a bulk crystal in our DFT code, 2 runs (3 to 10 atoms): 7 to 8 s each on 16 vCPUs (AMD EPYC).", "r²SCAN+rVV10 relaxation of a slab in our DFT code, 3 runs (108 to 268 atoms): 56 to 1,012 s each on 16 vCPUs (AMD EPYC).", "r²SCAN+rVV10 single point of a slab in our DFT code, 3 runs (108 to 268 atoms): 25 to 183 s each on 16 vCPUs (AMD EPYC, Intel Xeon)."]}